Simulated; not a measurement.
{"formula": "Ca11GaP9", "space_group": "Iba2", "property": "band gap", "method": {"name": "HSE06, without phonons or spin–orbit coupling, but for the values that name the coupling", "program": "dft", "known_error": "In our tests on 150 semiconductors to which it gave 1 to 4 eV, HSE06 missed the measured gap by 0.3 eV on average, and was up to about 1 eV too narrow in ionic ones."}, "notes": ["Coordinates of k are in the reciprocal axes of the conventional cell."], "values": {"band_gap_eV": 2.16, "gap_type": "indirect", "valence_top_at": "Γ", "conduction_bottom_at": "zone-boundary point k = (0.5, 0.5, 0)", "least_direct_gap_eV": 2.33, "least_direct_gap_at": "Γ", "band_gap_with_spin_orbit_eV": 2.16}, "structure": {"cell": {"a": 10.844, "b": 11.601, "c": 15.226}, "sites": [["Ca", "4a", 0, 0, 0], ["Ca", "8c", 0.0788, 0.2774, 0.0267], ["Ca", "8c", 0.0936, 0.2746, 0.3404], ["Ca", "8c", 0.1535, 0.1765, 0.6817], ["Ca", "8c", 0.1819, 0.4469, 0.5559], ["Ca", "8c", 0.185, 0.4461, 0.8138], ["Ga", "4a", 0, 0, 0.2846], ["P", "4b", 0, 0.5, 0.4331], ["P", "8c", 0.0301, 0.4073, 0.1862], ["P", "8c", 0.1288, 0.1131, 0.183], ["P", "8c", 0.1374, 0.1325, 0.8666], ["P", "8c", 0.1721, 0.1796, 0.5024]], "relaxed_in": "r²SCAN", "starting_structure": "a guess, made by putting other elements into another crystal's structure, and relaxing or resizing it with learned potentials"}, "ground_state": {"method": "r²SCAN", "program": "dft", "energy_above_hull_meV_per_atom": 0, "band_gap_eV": 1.76, "magnetic_order": "none"}, "notes_on_the_results": {"notes": ["Spin–orbit coupling doesn't change the gap in r²SCAN on this structure, and so is taken not to change HSE06's."]}, "run_times": {"this_property": ["HSE06 single point with band energies (42 atoms, 2×2×2 k-mesh, bands at 1 k-point): 29 s on 32 vCPUs (Intel Xeon).", "r²SCAN+SOC single point with band energies (42 atoms, 16 k-points, with a search for the band edges over many further k-points): 8.2 min on 16 vCPUs (Intel Xeon).", "Together these used 2.4 vCPU-hours.", "Of these, the runs added for a study of the band edges with spin–orbit coupling (methods run: r²SCAN+SOC) used 2.2 vCPU-hours.", "A calculation may also rest on runs that weren't added for it."]}}